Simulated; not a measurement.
{"reaction": "NbF5 + SiH3 → NbF4 + SiH3F", "what": "Abstraction in the gas: SiH3 takes F from Nb.", "about": "One reaction of two uncharged molecules in the gas. The first is a precursor for atomic layer or chemical vapour deposition, a fragment of one or the product of its earlier exchanges, and the other a co-reactant, etchant, by-product or radical that it may meet. Such reactions run where doses overlap, and are only analogues of those on a surface. The reaction was listed by rule, so the same pair may react faster in another way, and its molecules may never have been made. Each is taken as a monomer, though some, such as BH3 and many of Al's, dimerise. Formulas show which atoms are joined, and no multiple bonds.", "method": {"program": "PySCF 2.15.1, in Gaussian basis sets with density fitting. Elements beyond Kr have scalar-relativistic core potentials, and lighter ones no relativity.", "search": "The learned potential OrbMol-v2 searched each molecule's shapes, conformers and spins. It sought the path from random guesses with the bonds half made, and by drawing the free molecules together, and followed each saddle down on both sides. Isomers of one complex are taken to interconvert freely.", "structures": "The lowest few forms of each molecule and the lowest path's saddles were relaxed in ωB97X-D3(BJ), in def2-TZVP with def2-SVP on C and H. So were that path's intermediates, and the reactants' complex and the deepest one where the potential binds them by over 34 kJ/mol, in one whole spin. That functional also gave the harmonic vibrations (by finite differences), the dipoles, the Mayer bond orders and the Hirshfeld charges, whose free atoms are spherical, spin-restricted Hartree–Fock ones.", "energies": "Single points on those structures in def2-TZVPD, with no counterpoise correction. ωB97M-V is the main method, and each molecule has the spin that is lowest in it. Open shells are unrestricted, and so is a singlet saddle, pair's complex or molecule with a partly filled d shell, where ωB97X-D3(BJ) finds that lower. Those states were tested for stability only in that functional, from which the others start. The d⁰ molecules of Cr, Ru and Os were tested too, unless a doubt says otherwise, but are taken as open shells only where all four functionals prefer that by 8 kJ/mol or more, since exact exchange favours it. Other singlet molecules are restricted and untested. r²SCAN has no exact exchange, and usually puts barriers too low. Spin–orbit coupling is left out, but for the levels of free O, OH and halogen atoms, which are from separate first-order PBE0 runs in our DFT code.", "CCSD(T)": "On restricted Hartree–Fock orbitals with a frozen core, in def2-TZVPP, plus MP2's change on going to def2-QZVPP. It isn't extrapolated to a complete basis. Transition metals' outer s and p shells, and the d shells of Ga to Br and In to I, are correlated in these valence bases with no counterpoise correction, which overbinds their saddles and complexes (by up to 26 kJ/mol, or 39%, in a few tests in MP2).", "thermal_terms": "Ideal gases at 1 bar, of rigid rotors with unscaled harmonic vibrations, each in one conformer. The entropy of modes under about 100 cm⁻¹ is damped by Grimme's formula. All the methods share these terms.", "rates": "Transition-state theory from the free reactants over each saddle, with Eckart's tunnelling. That is in series with their meeting, as hard spheres 5 Å across, and with the products' parting, by detailed balance with such a meeting (or for a single product, with its falling apart at kT/h). They're forward rates, in the limit of high pressure, with any complex in a steady state. An error of 10 kJ/mol changes one eightfold at 300 °C. The shared entropies' error can be tenfold too, and isn't in the spread."}, "known_errors": ["Against measurements on small molecules, ωB97M-V missed three of our five marks. Its reaction enthalpies are off by 7 kJ/mol on average (8%) in 27 cases with no transition metal, which passed, and by 20 (24%) in 14 with one, which missed. Its 16 rates of abstraction are off threefold on average, which passed. Its 12 other rates are off twentyfold, and their changes between like cases by 106%, which missed. The worst are its only two of transition metals: Ti(NMe2)4 with NH3 is ten million times too slow, for no known reason, and Fe(CO)4 with H2, which changes spin, 20,000 times too fast. Its 20 activation energies are off by 7 kJ/mol (42%), which missed. In that order CCSD(T), which lacks that Ti case, is off by 6%, 16%, elevenfold, eightfold and 21%. Four more cases have no calculated rate. Nearly all the rates are of silanes and germanes, and none is of Mo, W, Ru, Rh or Ir, nor of an exchange between centres, a silylation, an addition to an oxo or a transfer of O.", "In 47 random cases with a rate, most of them small, a separate search from other random starts gave one over ten times higher in 1 (2%), by 300,000 times, and over ten times lower in 2.", "DFT refines only the potential's lowest saddle for a stage, unless that fails. "], "molecules": {"NbF5": {"spin": "singlet", "reacting_bonds": ["Nb–F 1.87 Å, order 0.93"], "charges_e": ["Nb +1.16"], "dipole_D": 0.01, "symmetry_number": 6}, "SiH3": {"spin": "doublet", "dipole_D": 0.01, "symmetry_number": 3}, "NbF4": {"spin": "doublet", "charges_e": ["Nb +1.03"], "dipole_D": 0.01, "symmetry_number": 4}, "SiH3F": {"spin": "singlet", "reacting_bonds": ["Si–F 1.61 Å, order 1.06"], "charges_e": ["Si +0.43"], "dipole_D": 1.32, "symmetry_number": 3}}, "reaction_enthalpy_at_298_K_kJ_mol": {"ωB97M-V": -124.2, "PW6B95-D3(BJ)": -115.0, "PBE0-D3(BJ)": -101.2, "r²SCAN-D4": -71.0, "CCSD(T)": -112.8, "range": "53.2 kJ/mol, 51% of their mean size", "signs": "agree"}, "of_which_zero_point_kJ_mol": 7.7, "reaction_entropy_at_298_K_J_mol_K": 14.7, "ωB97M-V_reaction_free_energy_at_1_bar_kJ_mol": {"100 °C": -129.8, "200 °C": -131.2, "300 °C": -132.6, "400 °C": -134.0}, "paths": [{"whole_spin": "doublet", "tries": 264, "path": "The lowest found. A lower one may exist.", "stages": [{"saddle_between": "the reactants' complex and the products' complex, by descents in DFT", "imaginary_mode_cm-1": "144i", "enthalpy_over_the_free_reactants_at_298_K_kJ_mol": {"ωB97M-V": -0.8, "PW6B95-D3(BJ)": -9.1, "PBE0-D3(BJ)": -4.1, "r²SCAN-D4": -4.5, "CCSD(T)": 4.6, "range": "13.7 kJ/mol, of values near zero", "signs": "differ"}, "of_which_zero_point_kJ_mol": 7.6, "entropy_at_298_K_J_mol_K": -144.0, "parting": ["Nb–F 1.96 Å, order 0.69"], "forming": ["Si–F 2.42 Å, order 0.16"], "other_bonds_between_the_two": ["Nb–Si 2.82 Å, order 0.48"], "charge_on_the_first_reactants_atoms_e": -0.16, "spin_on_them": 0.49, "structure_Å": "Nb 0.00 0.00 0.00; F -1.27 0.61 1.22; F 0.26 -1.62 1.06; F 1.68 0.48 0.59; F 0.17 -0.99 -1.57; F -0.37 1.50 -1.04; Si -1.95 -2.03 0.16; H -1.38 -3.26 -0.42; H -2.39 -2.14 1.56; H -2.99 -1.41 -0.72"}], "lowest_complexes_found": [{"what": "the products' complex", "enthalpy_over_the_free_reactants_at_298_K_kJ_mol": {"ωB97M-V": -162.7, "PW6B95-D3(BJ)": -150.7, "PBE0-D3(BJ)": -131.4, "r²SCAN-D4": -103.5, "range": "59.2 kJ/mol, 43% of their mean size", "signs": "agree"}, "entropy_at_298_K_J_mol_K": -123.0, "parting": ["Nb–F 2.34 Å, order 0.16"], "forming": ["Si–F 1.65 Å, order 0.84"], "charge_on_the_first_reactants_atoms_e": -0.27, "spin_on_them": 1.0}, {"what": "the reactants' complex", "enthalpy_over_the_free_reactants_at_298_K_kJ_mol": {"ωB97M-V": -12.4, "PW6B95-D3(BJ)": -21.9, "PBE0-D3(BJ)": -19.8, "r²SCAN-D4": -20.2, "range": "9.5 kJ/mol, 51% of their mean size", "signs": "agree"}, "entropy_at_298_K_J_mol_K": -130.1, "parting": ["Nb–F 1.87 Å, order 0.93"], "forming": ["Si–F 3.12 Å, order 0.00"], "other_bonds_between_the_two": ["Nb–Si 3.04 Å, order 0.37"], "charge_on_the_first_reactants_atoms_e": -0.17, "spin_on_them": 0.3}]}], "rates": {"°C": [100, 200, 300, 400], "log10_rate_constant_cm3_per_molecule_and_s": {"ωB97M-V": [-13.9, -13.7, -13.6, -13.5], "PW6B95-D3(BJ)": [-12.7, -12.8, -12.8, -12.8], "PBE0-D3(BJ)": [-13.4, -13.3, -13.3, -13.2], "r²SCAN-D4": [-13.3, -13.3, -13.2, -13.2], "CCSD(T)": [-14.6, -14.3, -14.1, -13.9], "range": [1.9, 1.5, 1.3, 1.1]}, "ωB97M-V_log10_chance_per_collision": [-4.5, -4.4, -4.3, -4.2], "ωB97M-V_limited_at_300_°C_by": "a saddle", "ωB97M-V_tunnelling_factor_at_the_highest_saddle": [1.0, 1.0, 1.0, 1.0]}, "doubts": ["Some of these results are doubtful; see the notes after them."], "notes_on_the_results": {"doubts": ["Its highest saddle lies below the free reactants in electronic energy, where transition-state theory overstates the rate. No barrier was sought on the way into the complex before it."]}, "run_times": ["search over shapes, conformers and spins, with the learned potential OrbMol-v2, 4 runs (4 to 6 atoms): 12 to 25 s each on 4 vCPUs (AMD EPYC, Intel Xeon).", "ωB97X-D3(BJ) relaxations and vibrations, and single points in four functionals, in PySCF (6 atoms): 133 s on 8 vCPUs (AMD EPYC).", "ωB97X-D3(BJ) relaxations and vibrations, and single points in four functionals, in PySCF, 2 runs (4 to 5 atoms): 22 to 30 s each on 4 vCPUs (AMD EPYC).", "ωB97X-D3(BJ) relaxations and vibrations, and single points in four functionals, in PySCF (5 atoms): 342 s on 16 vCPUs (AMD EPYC).", "search for a reaction's path, with the learned potential OrbMol-v2, 2 runs (10 atoms): 249 to 282 s each on 16 vCPUs (AMD EPYC, Intel Xeon).", "ωB97X-D3(BJ) saddle search and vibrations, and single points in four functionals, in PySCF (10 atoms): 2,235 s on 8 vCPUs (AMD EPYC).", "ωB97X-D3(BJ) relaxation of a complex, its vibrations, and single points in four functionals, in PySCF, 2 runs (10 atoms): 1,113 to 1,183 s each on 8 vCPUs (AMD EPYC).", "CCSD(T) in a triple-zeta basis, and MP2 in that and a quadruple-zeta one, in PySCF (10 atoms): 5,949 s on 32 vCPUs (AMD EPYC).", "CCSD(T) in a triple-zeta basis, and MP2 in that and a quadruple-zeta one, in PySCF, 2 runs (5 to 6 atoms): 463 to 1,247 s each on 8 vCPUs (AMD EPYC).", "CCSD(T) in a triple-zeta basis, and MP2 in that and a quadruple-zeta one, in PySCF, 2 runs (4 to 5 atoms): 16 to 18 s each on 4 vCPUs (AMD EPYC)."]}